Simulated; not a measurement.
{"series": "Adsorption of water and the alcohols, ROH, on hydroxylated monoclinic HfO₂(-111), with 2.3 terminal OH and 2.3 bridging OH per nm², beyond DFT", "what_changes": "the group R", "about": "These values are gathered from the members' own records, and the series may have further members that aren't given here. A pair of members is compared in the methods that have both. The methods disagree on it if two put it in opposite orders, each by more than any stated margin, and it's otherwise too close to tell if one is within that margin. Signs are counted likewise. A percentage is null where the mean size is within the margin. Agreement between methods doesn't show that they're right.", "quantities": [{"quantity": "adsorption energy, in eV", "methods_and_checks": ["Plane-wave PAW DFT, with one adsorbate in a periodic slab's cell. A learned potential proposed the poses, r²SCAN+rVV10 relaxed the best, and the other functionals took its lowest structure, which they relaxed again on metals and left as it was elsewhere, so another form may be lower in them. Each value is for the lowest structure found in which the adsorbate stays whole, counted from the clean slab and the free adsorbate, and is negative for binding. A member that reacted in every start, or in effect in its lowest structure, is missing. Reactions weren't searched for and no barrier was calculated, so a member with no remark on a lower product may be only metastable too. Members can also differ in their cell, as each one's coverage shows, and unlike surfaces in their slab's thickness and in how fully they're ended. The methods beyond DFT are single points on r²SCAN+rVV10's structures. The RPA takes the whole slab and PBEsol's orbitals, and rSE adds renormalised single excitations. A CCSD(T)-corrected value is RPA+rSE's on the slab, or failing that r²SCAN+rVV10's, plus CCSD(T)'s difference from it on a capped cluster."], "members": [{"member": "H2O", "note": "0.8 per nm²; O bonded to the surface's Hf at 2.29 Å, hydrogen-bonded; in r²SCAN+rVV10 its class is unchecked against measurements; in RPA+rSE its class is unchecked against measurements", "RPA+rSE": -1.36, "RPA": -1.24, "r²SCAN+rVV10": -1.4, "rev-vdW-DF2": -1.23, "RPBE-D3": -1.11, "HSE06-D3": -1.31, "ωB97M-V": -1.38}, {"member": "MeOH", "note": "0.8 per nm²; O bonded to the surface's Hf at 2.28 Å, hydrogen-bonded; in r²SCAN+rVV10 its class is unchecked against measurements; in RPA+rSE its class is unchecked against measurements", "RPA+rSE": -1.45, "RPA": -1.31, "r²SCAN+rVV10": -1.45, "rev-vdW-DF2": -1.28, "RPBE-D3": -1.15, "HSE06-D3": -1.39, "ωB97M-V": -1.46}, {"member": "EtOH", "note": "0.8 per nm²; O bonded to the surface's Hf at 2.28 Å, hydrogen-bonded; in r²SCAN+rVV10 its class is unchecked against measurements; in RPA+rSE its class is unchecked against measurements", "RPA+rSE": -1.49, "RPA": -1.34, "r²SCAN+rVV10": -1.49, "rev-vdW-DF2": -1.31, "RPBE-D3": -1.2, "HSE06-D3": -1.44, "ωB97M-V": -1.51}], "agreement": {"margin": 0.05, "all methods": {"on_each_member's_sign": {"agree": 3, "disagree": 0}, "on_each_pair's_order": {"agree": 1, "disagree": 0, "too_close_to_tell": 2}}, "RPA against RPA+rSE": {"on_each_member's_sign": {"agree": 3, "disagree": 0}, "on_each_pair's_order": {"agree": 2, "disagree": 0, "too_close_to_tell": 1}, "mean_difference": 0.137, "mean_absolute_difference_as_percent_of_the_mean_size": 9.5, "mean_absolute_difference_in_changes_between_members_as_percent_of_their_mean_size": 23.1}, "r²SCAN+rVV10 against RPA+rSE": {"on_each_member's_sign": {"agree": 3, "disagree": 0}, "on_each_pair's_order": {"agree": 1, "disagree": 0, "too_close_to_tell": 2}, "mean_difference": -0.0133, "mean_absolute_difference_as_percent_of_the_mean_size": 0.9, "mean_absolute_difference_in_changes_between_members_as_percent_of_their_mean_size": 30.8}, "rev-vdW-DF2 against RPA+rSE": {"on_each_member's_sign": {"agree": 3, "disagree": 0}, "on_each_pair's_order": {"agree": 1, "disagree": 0, "too_close_to_tell": 2}, "mean_difference": 0.16, "mean_absolute_difference_as_percent_of_the_mean_size": 11.2, "mean_absolute_difference_in_changes_between_members_as_percent_of_their_mean_size": 38.5}, "RPBE-D3 against RPA+rSE": {"on_each_member's_sign": {"agree": 3, "disagree": 0}, "on_each_pair's_order": {"agree": 1, "disagree": 0, "too_close_to_tell": 2}, "mean_difference": 0.28, "mean_absolute_difference_as_percent_of_the_mean_size": 19.5, "mean_absolute_difference_in_changes_between_members_as_percent_of_their_mean_size": 38.5}, "HSE06-D3 against RPA+rSE": {"on_each_member's_sign": {"agree": 3, "disagree": 0}, "on_each_pair's_order": {"agree": 2, "disagree": 0, "too_close_to_tell": 1}, "mean_difference": 0.0533, "mean_absolute_difference_as_percent_of_the_mean_size": 3.7, "mean_absolute_difference_in_changes_between_members_as_percent_of_their_mean_size": 7.7}, "ωB97M-V against RPA+rSE": {"on_each_member's_sign": {"agree": 3, "disagree": 0}, "on_each_pair's_order": {"agree": 2, "disagree": 0, "too_close_to_tell": 1}, "mean_difference": -0.0167, "mean_absolute_difference_as_percent_of_the_mean_size": 1.2, "mean_absolute_difference_in_changes_between_members_as_percent_of_their_mean_size": 7.7}}}]}